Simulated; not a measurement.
{"formula": "FrRb(O2)2", "space_group": "C2/m", "property": "orbital make-up of the electronic states", "method": {"name": "r²SCAN, with Löwdin's projections of the states", "program": "our DFT code", "known_error": "In our tests on 61 crystals, our DFT code and VASP agreed within 0.05 eV on a centre and 1 point on a share nine times in ten, but another choice of orbitals often changes a share by 10 to 60% of itself, and typically moves a centre by 0.1 eV, or by 0.3 for an early metal's d and 0.7 for a metal's p."}, "notes": ["Our DFT code projects the states on free atoms' orbitals, made orthogonal by Löwdin's method, and our own script averages over energy, so counts and shares are approximate.", "A shell's centre is the mean energy of the middle 80% of its filled states, over all its element's atoms, and its marks are the means around their 10% and 90% points. Its count includes its share of the bonds, so a formally empty shell has one too.", "What a shell has below the lowest energy that is counted, as in the 2s bands of N, O and F, is left out, so its count can be short.", "Energies are from the valence-band top, and states are counted down to −12 eV, or −17 for Rb 4p. A shell may have gaps between its marks, so its centre is a mean and needn't be a level. Weight in a distant band can pull a mark far out, and the centre too.", "The shares of the highest filled and the lowest empty state are means over any states that are degenerate with them. Those within 0.3 eV can differ, since a flatter band nearby can outweigh that state.", "The rest of the states lies in shells that aren't named, such as most elements' outer s, or in no orbital, as between the atoms. Most metals' empty p shells aren't projected on, so their neighbours' counts and shares take in part of that weight.", "These states are calculated without spin–orbit coupling, which would split Rb 4p.", "The remaining notes are on the crystal's structure and ground state.", "Nearly all the compounds of Fr from which the hull is built are copies of like elements' compounds, so a missing competing phase is likelier than usual.", "Where the moments lie on non-metals, the gap in r²SCAN can be far narrower than a hybrid functional's.", "r²SCAN can choose the wrong magnetic order, or give one to a crystal that really has none."], "caution": "The crystal's structure or ground state is in some doubt; see the notes after the results.", "values": {"filled_shells": {"Rb 4p": {"electrons_per_atom": 6.0, "centre_eV": -10.79, "lower_mark_eV": -10.9, "upper_mark_eV": -10.5}, "O 2p": {"electrons_per_atom": 4.3, "centre_eV": -4.54, "lower_mark_eV": -7.5, "upper_mark_eV": -0.5}}, "shares_within_0.3_eV_of_the_valence_band_top_percent": {"O 2p": 97, "the rest": 3}, "shares_within_0.3_eV_of_the_conduction_band_bottom_percent": {"O 2p": 95, "the rest": 5}, "shares_of_the_highest_filled_state_percent": {"O 2p": 98, "the rest": 2}, "shares_of_the_lowest_empty_state_percent": {"O 2p": 93, "the rest": 7}, "other_spins_edge_below_the_valence_band_top_eV": 0.56, "other_spins_edge_above_the_conduction_band_bottom_eV": 3.1, "top_and_bottom_have_opposite_spins": false}, "structure": {"cell": {"a": 8.465, "b": 4.101, "c": 8.628, "beta": 116.27}, "sites": [["Fr", "2a", 0, 0, 0], ["Rb", "2d", 0, 0.5, 0.5], ["O", "4i", 0.1913, 0, 0.772], ["O", "4i", 0.2868, 0, 0.6839]], "relaxed_in": "r²SCAN", "starting_structure": "a guess, made by putting other elements into another crystal's structure, with its cell estimated from like compounds, by learned potentials and a fit to DFT's volumes"}, "ground_state": {"method": "r²SCAN", "program": "our DFT code", "energy_above_hull_meV_per_atom": 4, "magnetic_order": "ferromagnetic", "kind_of_order_is_decided_in_this_method": false}, "notes_on_the_results": {"notes": ["The highest energy at which Rb 4p holds most of the states is −10.60 eV, and the next band begins 2.15 eV above that.", "The remaining notes are on the crystal's structure and ground state.", "The magnetic order is undecided, since the lowest states are too close to rank with confidence.", "The gap depends on the order: in r²SCAN and on the same k-points, another state, with opposed spins and no net moment, has a gap that is 0.09 eV wider."]}, "run_times": {"this_property": ["Our DFT code, r²SCAN single point with density of states (6 atoms, 8×8×8 k-mesh, 15×15×15 k-mesh for the density of states, spin-polarised): 50 s on 16 vCPUs (Intel Xeon)."]}}